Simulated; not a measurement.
{"series": "Local modes of B_Ga–v_N in wurtzite GaN, by charge", "what_changes": "the charge", "about": "These values are gathered from the members' own records, and the series may have further members that aren't given here. A pair of members is compared in the methods that have both. The methods disagree on it if two put it in opposite orders, each by more than any stated margin, and it's otherwise too close to tell if one is within that margin. Signs are counted likewise. A percentage is null where the mean size is within the margin. Agreement between methods doesn't show that they're right.", "quantities": [{"quantity": "the harmonic wavenumber of the highest local vibrational mode of the defect's light atoms and their neighbours, in cm⁻¹", "methods_and_checks": ["Plane-wave PAW DFT in VASP, by finite displacements, in cells of 64 to 224 sites. Each method relaxes the defect itself, on one fixed lattice. A mode counts as local only outside the host's phonon bands, so a defect with none may still vibrate faster than one whose mode lies in a gap between them. Another method's value is for the mode that is highest in r²SCAN, though it may not be that method's own highest. It's r²SCAN's value times their ratio, which may be from a smaller cell or fewer k-points. A small v is a vacancy. For modes of heavier atoms, r²SCAN passed a check against 45 measured lines in semiconductors, with none in an oxide. It found no mode for one. Its harmonic values of the rest were 2.0% off on average and 9% at worst, and its changes between defects in one host were 8% off, with the right sign in 269 of the 270 that were over 3%. HSE06 was about 2% off, and PBEsol and RPBE 3 to 4% too low."], "members": [{"member": "+1", "note": "In r²SCAN it lies 24% above the host's phonon bands. The light atom with the largest share is B (67%), which is nearest to N at 1.53 Å and N at 1.53 Å.", "r²SCAN": 920.0, "HSE06": 940.0, "PBEsol": 927.0, "RPBE": 947.0}, {"member": "+3", "note": "In r²SCAN it lies 28% above the host's phonon bands. The light atom with the largest share is B (67%), which is nearest to N at 1.52 Å and N at 1.52 Å.", "r²SCAN": 948.0, "HSE06": 972.0, "PBEsol": 956.0, "RPBE": 975.0}], "agreement": {"margin": 10.0, "all methods": {"on_each_member's_sign": {"agree": 2, "disagree": 0}, "on_each_pair's_order": {"agree": 1, "disagree": 0}}, "HSE06 against r²SCAN": {"on_each_member's_sign": {"agree": 2, "disagree": 0}, "on_each_pair's_order": {"agree": 1, "disagree": 0}, "mean_difference": 22.0, "mean_absolute_difference_as_percent_of_the_mean_size": 2.4, "mean_absolute_difference_in_changes_between_members_as_percent_of_their_mean_size": 14.3}, "PBEsol against r²SCAN": {"on_each_member's_sign": {"agree": 2, "disagree": 0}, "on_each_pair's_order": {"agree": 1, "disagree": 0}, "mean_difference": 7.5, "mean_absolute_difference_as_percent_of_the_mean_size": 0.8, "mean_absolute_difference_in_changes_between_members_as_percent_of_their_mean_size": 3.6}, "RPBE against r²SCAN": {"on_each_member's_sign": {"agree": 2, "disagree": 0}, "on_each_pair's_order": {"agree": 1, "disagree": 0}, "mean_difference": 27.0, "mean_absolute_difference_as_percent_of_the_mean_size": 2.9, "mean_absolute_difference_in_changes_between_members_as_percent_of_their_mean_size": 0.0}}}]}